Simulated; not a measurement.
{"property": "how strain changes a point defect's energies", "host": "α-Al2O3", "formula": "Al2O3", "defect": "Mg on a site of Al paired with Zn on a site of Al", "symbol": "Mg_Al–Zn_Al", "method": "Plane-wave PAW DFT, in a supercell of 190 sites with one k-point away from Γ, Gaussian smearing of 0.01 eV and no symmetry, at 0 K and without vibrations, dispersion or spin–orbit coupling. Each charge starts from its own lowest site, structure and spin, which a search of many sites, rebonded shapes and random moves had found in r²SCAN and HSE06, without strain and with an older build. HSE06 relaxed the atoms to 0.005 eV/Å without strain, and to 0.01 at each strain of the series. DD-r²SCAN and r²SCAN each moved the atoms again, without strain. Each method has its own lattice and elastic constants, and its cutoff's middle is 510 eV in HSE06, 570 eV in DD-r²SCAN and 570 eV in r²SCAN. DD-r²SCAN is a dielectric-dependent global hybrid on r²SCAN, whose 32.2% of exact exchange is the inverse of r²SCAN's optical permittivity. G₀W₀ gives only the slope of the host's gap, on r²SCAN's orbitals and lattice and among 4×4×4 k-points. Each relaxed cell was searched for lower electronic states, with an open shell's net spin held. A strained one starts from the unstrained structure and magnetic order, so another form may come lower under strain. Dipoles come from the stress less the perfect supercell's, averaged over the defect's own symmetry. Charged formation energies have Kumagai and Oba's correction, with r²SCAN's static permittivity and its slope in the strain. Their dipoles take the band edge's own slope, in place of the program's estimated offset.", "known_error": "Against measurements, and as a share of their mean size, HSE06 missed the volumes of 12 dopants in Si, Ge, GaAs and diamond by 20% on average, the pressure shifts of 16 levels in Si, Ge, GaAs and InP by 19%, and the traceless dipoles of 6 defects in Si and diamond by 26%, with every clear sign right. Most of those levels' shifts are largely the band's own. No other host was checked, and so no oxide or nitride.", "definitions": "Strain and stress are positive in tension. The conventional cell's a lies along x and its b in the plane of x and y, and tensors are listed as xx, yy, zz, yz, xz and xy. The elastic dipole is minus the formation energy's slope in the strain, with the atoms' chemical potentials fixed. The relaxation volume is that energy's slope in the pressure, where 1 Å³ is 6.24 meV/GPa. It's the crystal's change of volume at a fixed number of sites. An atom's listed neighbours are only its nearest, and may leave out bonds that are over about a tenth longer. A charged defect's values depend on where its electrons go, and have the Fermi level tied to the valence band's top unless they name the conduction band. Where a strain splits either edge, dipoles and slopes take its mean, while the series takes the highest valence state and the lowest conduction one. Under biaxial strain the crystal is a film on the named plane with a free face, and under uniaxial stress a bar along the named direction with free sides, both by linear elasticity. Slopes are for the printed orientation under each equivalent plane or direction. The series takes at each sign the one that lowers the energy most, as if the defect could turn. Each charge is oriented and turned by itself, so the difference of two charges' printed slopes needn't be a level's. The values hold only for the printed form and its copies under the host's symmetry. Any form on an unlike site or along an unlike bond wasn't strained, though it can lie close in energy and have slopes of the other sign.", "notes": ["By the search it can also take the charge -2, at which it wasn't strained.", "All the methods share a supercell and k-point that needn't have the host's symmetry. Where an unpaired electron has nearly equal orbitals to choose from, that can pick one or turn the dipole."], "host_crystal": {"space_group": "R-3c", "a_b_c_Å": {"HSE06": [4.753, 4.753, 12.98], "DD-r²SCAN": [4.719, 4.719, 12.89], "r²SCAN": [4.759, 4.759, 12.996]}, "volume_per_atom_Å3": {"HSE06": 8.46, "DD-r²SCAN": 8.29, "r²SCAN": 8.5}, "bulk_modulus_GPa": {"HSE06": 258, "DD-r²SCAN": 277, "r²SCAN": 255}, "elastic_constants_in_HSE06_GPa": {"C11": 500, "C12": 166, "C13": 121, "C14": 21, "C24": -21, "C33": 503, "C44": 150, "C56": 21, "C66": 167}, "band_gap_eV": {"HSE06": 8.17, "DD-r²SCAN": 10.51, "r²SCAN": 7.15}, "gap_under_pressure_meV_per_GPa": {"HSE06": 51.3, "DD-r²SCAN": 50.2, "r²SCAN": 49.6, "G₀W₀": 56.8}, "dipole_to_add_per_unit_charge_for_the_conduction_band_in_HSE06_eV": [17.6, 17.6, 5.3, 0.0, 0.0, 0.0]}, "states": [{"charge": 1, "net_spin_μB": 3, "structure_in_HSE06": {"point_group_within_0.04_Å": "1", "in_words": "One Mg has 5 O at 1.93 to 2.09 Å and 2 Al at 2.75 to 2.79 Å, and lies 0.15 Å from a site of Al, which in the perfect crystal has 6 neighbours at a mean 1.91 Å. One Zn has 5 O at 1.90 to 2.06 Å, and lies on a site of Al, which in the perfect crystal has 6 neighbours at a mean 1.91 Å. The largest moments, in μB, are 0.66 on O, 0.60 on O, 0.32 on O and 0.24 on O.", "nearest_atoms_Å": ["Mg -1.16 0.65 -1.06", "Zn 1.16 -0.65 1.06", "O 2.90 -0.81 1.81", "O 0.36 0.93 1.82", "O -0.47 2.30 -0.34", "O 0.21 -2.15 1.82", "O -2.96 0.59 -0.35", "O -0.18 -0.88 -0.38", "O 0.24 0.69 -2.58", "O 1.86 0.60 -0.42", "O -1.97 -0.56 -2.57", "O 2.02 -2.04 -0.53", "O -2.00 2.12 -2.66", "Al 1.15 -0.67 -1.77", "Al -1.21 0.64 -3.86"]}, "Bader_charges_and_volumes_in_HSE06": "Mg +1.74 e and 4.4 Å³; Zn +1.47 e and 7.7 Å³; the perfect host's Al +2.59 e and 3.1 Å³; the perfect host's O -1.72 e and 12.0 Å³", "elastic_dipole_eV": {"HSE06": [14.4, 15.9, 19.2, 2.9, 1.1, -0.4], "DD-r²SCAN": [19.1, 20.0, 22.2, 2.0, 3.0, -0.9], "r²SCAN": [9.9, 12.6, 17.5, 0.3, 0.1, -0.2]}, "relaxation_volume_Å3": {"HSE06": 10.3, "DD-r²SCAN": 11.9, "r²SCAN": 8.5}, "relaxation_volume_with_the_Fermi_level_at_the_conduction_band_Å3": {"HSE06": 18.5, "DD-r²SCAN": 19.9, "r²SCAN": 16.4}, "slopes_of_the_formation_energy": {"meV_per_%_of_biaxial_strain": {"(0 0 1)": {"HSE06": -210, "DD-r²SCAN": -283, "r²SCAN": -143}}, "meV_per_%_of_strain_under_uniaxial_stress": {"[1 0 0]": {"HSE06": -58, "DD-r²SCAN": -90, "r²SCAN": -33}, "[0 1 0]": {"HSE06": -88, "DD-r²SCAN": -120, "r²SCAN": -61}, "[1 1 0]": {"HSE06": -75, "DD-r²SCAN": -90, "r²SCAN": -57}}}}, {"charge": 0, "net_spin_μB": 2, "structure_in_HSE06": {"point_group_within_0.04_Å": "1", "in_words": "One Zn has 5 O at 1.92 to 2.07 Å and 1 O at 2.23 Å, and lies on a site of Al, which in the perfect crystal has 6 neighbours at a mean 1.91 Å. One Mg has 6 O at 1.93 to 2.06 Å and 3 Al at 2.68 to 2.76 Å, and lies on a site of Al, which in the perfect crystal has 6 neighbours at a mean 1.91 Å. The largest moments, in μB, are 0.61 on O, 0.29 on O, 0.18 on Zn and 0.17 on O.", "nearest_atoms_Å": ["Zn 1.23 0.70 0.30", "Mg -1.23 -0.70 -0.30", "O 0.26 -0.74 1.12", "O 2.97 0.58 1.10", "O 0.39 2.26 1.05", "O -2.96 -0.53 -1.13", "O -0.41 -2.25 -1.13", "O -0.32 0.76 -1.31", "O -1.92 -1.98 1.14", "O 1.94 -0.56 -1.15", "O -1.94 0.63 1.12", "O 1.89 2.00 -1.16", "Al -1.21 -0.67 2.38", "Al -1.18 -3.40 0.23", "Al -3.55 0.70 0.23"]}, "Bader_charges_and_volumes_in_HSE06": "Zn +1.47 e and 7.7 Å³; Mg +1.74 e and 4.2 Å³", "elastic_dipole_eV": {"HSE06": [15.7, 13.8, 14.2, -1.8, -0.2, -1.9], "DD-r²SCAN": [19.0, 17.0, 17.7, -5.3, -1.0, -2.9], "r²SCAN": [12.9, 13.1, 12.8, -0.9, -0.4, -1.0]}, "relaxation_volume_Å3": {"HSE06": 9.0, "DD-r²SCAN": 10.4, "r²SCAN": 8.1}, "slopes_of_the_formation_energy": {"meV_per_%_of_biaxial_strain": {"(0 0 1)": {"HSE06": -226, "DD-r²SCAN": -275, "r²SCAN": -199}}, "meV_per_%_of_strain_under_uniaxial_stress": {"[1 0 0]": {"HSE06": -95, "DD-r²SCAN": -120, "r²SCAN": -71}, "[0 1 0]": {"HSE06": -93, "DD-r²SCAN": -117, "r²SCAN": -80}, "[1 1 0]": {"HSE06": -51, "DD-r²SCAN": -54, "r²SCAN": -60}}}}, {"charge": -1, "net_spin_μB": 1, "structure_in_HSE06": {"point_group_within_0.04_Å": "1", "in_words": "One Mg has 6 O at 1.93 to 2.09 Å and 3 Al at 2.65 to 2.79 Å, and lies on a site of Al, which in the perfect crystal has 6 neighbours at a mean 1.91 Å. One Zn has 6 O at 1.91 to 2.13 Å, and lies on a site of Al, which in the perfect crystal has 6 neighbours at a mean 1.91 Å. The largest moments, in μB, are 0.50 on O and 0.12 on Zn.", "nearest_atoms_Å": ["Mg -1.20 0.72 -1.11", "Zn 1.20 -0.72 1.11", "O 2.95 -0.83 1.88", "O -0.42 2.28 -0.28", "O 0.40 0.89 1.85", "O -2.95 0.54 -0.27", "O 0.19 -2.19 1.89", "O -0.27 -0.85 -0.36", "O -1.92 1.99 -2.54", "O -1.93 -0.63 -2.51", "O 0.32 0.65 -2.54", "O 1.98 -2.00 -0.40", "O 1.91 0.61 -0.40", "Al -1.18 0.67 -3.75", "Al -1.19 3.41 -1.64", "Al -3.54 -0.69 -1.62"]}, "Bader_charges_and_volumes_in_HSE06": "Mg +1.74 e and 4.2 Å³; Zn +1.44 e and 7.7 Å³", "elastic_dipole_eV": {"HSE06": [17.6, 19.7, 7.4, -0.4, -2.1, 0.9], "DD-r²SCAN": [21.1, 21.2, 8.6, -0.8, -1.5, 0.8], "r²SCAN": [16.0, 18.8, 6.6, -0.1, -2.0, 0.9]}, "relaxation_volume_Å3": {"HSE06": 9.1, "DD-r²SCAN": 9.7, "r²SCAN": 8.5}, "relaxation_volume_with_the_Fermi_level_at_the_conduction_band_Å3": {"HSE06": 0.9, "DD-r²SCAN": 1.6, "r²SCAN": 0.6}, "slopes_of_the_formation_energy": {"meV_per_%_of_biaxial_strain": {"(0 0 1)": {"HSE06": -337, "DD-r²SCAN": -381, "r²SCAN": -317}}, "meV_per_%_of_strain_under_uniaxial_stress": {"[1 0 0]": {"HSE06": -106, "DD-r²SCAN": -136, "r²SCAN": -94}, "[0 1 0]": {"HSE06": -111, "DD-r²SCAN": -123, "r²SCAN": -108}, "[1 1 0]": {"HSE06": -138, "DD-r²SCAN": -145, "r²SCAN": -134}}}}], "levels": [{"transition": "(+1/0)", "notes": ["These charges' lowest forms are different centres, on unlike sites, along unlike axes or with their parts exchanged. So this level and its shifts hold only if the defect can move from one to the other.", "In r²SCAN it lies outside the gap."], "above_the_valence_band_eV": {"HSE06": 0.4, "DD-r²SCAN": 1.35, "r²SCAN": -0.09}, "growth_of_its_distance_from_the_valence_band_meV_per_GPa": {"HSE06": -8, "DD-r²SCAN": -9, "r²SCAN": -2}, "growth_of_its_distance_from_the_conduction_band_meV_per_GPa": {"HSE06": 59, "DD-r²SCAN": 60, "r²SCAN": 52}}, {"transition": "(0/-1)", "notes": ["These charges' lowest forms are different centres, on unlike sites, along unlike axes or with their parts exchanged. So this level and its shifts hold only if the defect can move from one to the other."], "above_the_valence_band_eV": {"HSE06": 0.93, "DD-r²SCAN": 1.83, "r²SCAN": 0.57}, "growth_of_its_distance_from_the_valence_band_meV_per_GPa": {"HSE06": 0, "DD-r²SCAN": -4, "r²SCAN": 3}, "growth_of_its_distance_from_the_conduction_band_meV_per_GPa": {"HSE06": 51, "DD-r²SCAN": 55, "r²SCAN": 47}}], "agreement_of_the_methods": "Each of the defect's volumes and slopes has 3 methods. Of the 21 that aren't close to zero, they differ on the sign of 1 (the shift of (0/-1) from the valence band), and their range is a median 29% of the largest size. They differ on the order of the charges' volumes.", "series_in_HSE06": {"hydrostatic_pressure": {"volume_change_%": [-1.5, 0.0, 1.5], "pressure_GPa": [3.99, 0.0, -3.74], "band_gap_eV": [8.369, 8.17, 7.973], "charge_+1": {"change_in_formation_energy_meV": [246, 0, -248], "the_same_at_the_conduction_band_meV": [445, 0, -445], "mean_distance_from_Mg_to_its_5_nearest_O_Å": [1.982, 1.994, 2.007], "mean_distance_from_Zn_to_its_5_nearest_O_Å": [1.95, 1.961, 1.973]}, "charge_0": {"change_in_formation_energy_meV": [217, 0, -219], "mean_distance_from_Zn_to_its_5_nearest_O_Å": [1.964, 1.975, 1.987], "mean_distance_from_Mg_to_its_6_nearest_O_Å": [1.991, 2.003, 2.016]}, "charge_-1": {"change_in_formation_energy_meV": [219, 0, -221], "mean_distance_from_Mg_to_its_6_nearest_O_Å": [2.0, 2.01, 2.02], "mean_distance_from_Zn_to_its_6_nearest_O_Å": [2.007, 2.023, 2.042]}, "(+1/0)_between_different_centres_above_the_valence_band_eV": [0.372, 0.402, 0.431], "(0/-1)_between_different_centres_above_the_valence_band_eV": [0.934, 0.932, 0.93]}, "biaxial_strain_on_(0 0 1)": {"strain_%": [-2.0, -1.0, 0.0, 1.0, 2.0], "stress_GPa": [-13.01, -6.29, 0.0, 5.88, 11.37], "volume_change_per_unit_strain": 1.52, "band_gap_eV": [8.594, 8.408, 8.17, 7.843, 7.519], "rise_of_the_valence_top_beyond_its_mean_slope_meV": [222, 88, 0, -2, -6], "charge_+1": {"change_in_formation_energy_meV": [587, 284, 0, -222, -470], "the_same_at_the_conduction_band_meV": [1011, 522, 0, -549, -1121], "mean_distance_from_Mg_to_its_5_nearest_O_Å": [1.967, 1.98, 1.994, 2.008, 2.022], "mean_distance_from_Zn_to_its_5_nearest_O_Å": [1.939, 1.95, 1.961, 1.974, 1.987]}, "charge_0": {"change_in_formation_energy_meV": [418, 218, 0, -234, -484], "mean_distance_from_Zn_to_its_5_nearest_O_Å": [1.954, 1.964, 1.975, 1.987, 1.999], "mean_distance_from_Mg_to_its_6_nearest_O_Å": [1.978, 1.99, 2.003, 2.016, 2.029]}, "charge_-1": {"change_in_formation_energy_meV": [428, 243, 0, -346, -706], "mean_distance_from_Mg_to_its_6_nearest_O_Å": [1.986, 1.999, 2.01, 2.021, 2.032], "mean_distance_from_Zn_to_its_6_nearest_O_Å": [1.988, 2.004, 2.023, 2.049, 2.075]}, "(+1/0)_between_different_centres_above_the_valence_band_eV": [0.232, 0.335, 0.402, 0.39, 0.388], "(0/-1)_between_different_centres_above_the_valence_band_eV": [0.942, 0.958, 0.932, 0.821, 0.711]}, "uniaxial_stress_along_[1 0 0]_unless_another_is_named": {"strain_%": [-1.0, 0.0, 1.0], "stress_GPa": [-4.3, 0.0, 4.23], "volume_change_per_unit_strain": 0.53, "band_gap_eV": [8.242, 8.17, 8.053], "rise_of_the_valence_top_beyond_its_mean_slope_meV": [40, 0, 0], "charge_+1": {"direction": ["[1 0 0]", null, "[0 1 0]"], "change_in_formation_energy_meV": [94, 0, -95], "the_same_at_the_conduction_band_meV": [166, 0, -212], "mean_distance_from_Mg_to_its_5_nearest_O_Å": [1.991, 1.994, 1.999], "mean_distance_from_Zn_to_its_5_nearest_O_Å": [1.956, 1.961, 1.964]}, "charge_0": {"direction": ["[1 1 0]", null, "[1 0 0]"], "change_in_formation_energy_meV": [48, 0, -100], "mean_distance_from_Zn_to_its_5_nearest_O_Å": [1.97, 1.975, 1.977], "mean_distance_from_Mg_to_its_6_nearest_O_Å": [1.999, 2.003, 2.007]}, "charge_-1": {"direction": ["[1 0 0]", null, "[1 1 0]"], "change_in_formation_energy_meV": [63, 0, -140], "mean_distance_from_Mg_to_its_6_nearest_O_Å": [2.007, 2.01, 2.016], "mean_distance_from_Zn_to_its_6_nearest_O_Å": [2.014, 2.023, 2.029]}, "(+1/0)_between_different_centres_above_the_valence_band_eV": [0.355, 0.402, 0.397], "(0/-1)_between_different_centres_above_the_valence_band_eV": [0.947, 0.932, 0.892]}}, "run_times": ["HSE06 relaxation and search for lower states of the perfect supercell, in the DFT code (190 atoms): 35 s on one H200.", "HSE06 relaxation and search for lower states, in the DFT code, 3 runs (190 atoms): 38 to 43 s each on one H100.", "HSE06 relaxations and searches for lower states under strain of the perfect supercell, in the DFT code (190 atoms): 43 s on one H100.", "HSE06 relaxations and searches for lower states under strain of the perfect supercell, in the DFT code, 4 runs (190 atoms): 38 to 74 s each on one H200.", "HSE06 relaxations and searches for lower states under strain, in the DFT code, 3 runs (190 atoms): 198 to 203 s each on one H100.", "DD-r²SCAN relaxation and search for lower states of the perfect supercell, in the DFT code (190 atoms): 36 s on one H200.", "DD-r²SCAN relaxation and search for lower states, in the DFT code, 3 runs (190 atoms): 53 to 75 s each on one H100.", "r²SCAN relaxation and search for lower states of the perfect supercell, in the DFT code (190 atoms): 118 s on 8 vCPUs (AMD EPYC).", "r²SCAN relaxation and search for lower states, in the DFT code, 3 runs (190 atoms): 344 to 1,049 s each on 8 vCPUs (AMD EPYC 9755)."]}